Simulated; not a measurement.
{"material": "amorphous Sr₄₂Si₃₇Al₂₁ oxynitride with 37% N", "family": "silicate, aluminate and oxynitride glasses", "design": {"Al": 21, "Mg": 0, "Sr": 42, "La": 0, "Y": 0, "Sc": 0, "Ta": 0, "Ti": 0, "nitrogen": 37}, "nominal_atomic_percent": {"Sr": 18.71, "Si": 16.48, "Al": 9.36, "O": 34.93, "N": 20.52}, "method": "One small cell of this glass, which a learned potential quenched from the melt. r²SCAN in the DFT code relaxed the atoms without spin, in a cell whose volume the potential had set, and HSE06 was run on the result. A gap lies between a cell's highest filled and lowest empty levels at Γ, so tail and defect states count. The formation energy is from the elements' crystals and O₂ and N₂ molecules, with no correction. The quench is many orders of magnitude faster than any real melt's, and the glass has no hydrogen or pores, so a deposited film may be denser or lighter. This composition may crystallise, unmix or lose nitrogen when it is really melted.", "check_against_measurements": "None of these values has been checked against measurements.", "atoms_in_the_cell": {"Al": 7, "N": 17, "O": 28, "Si": 14, "Sr": 15}, "shows_crystalline_order": false, "formation_energy_ev_per_atom": -2.421, "r2scan_gap_ev": 2.807, "hse06_gap_ev": 3.683, "relaxation": {"converged": true, "steps": 18, "energy_change_ev": -0.214, "largest_force_left_ev_per_angstrom": 0.057}, "structure_from_the_learned_potential": {"cubic_cell_side_angstrom": 10.599, "positions_angstrom": {"Al": [[0.418, 2.567, 10.393], [0.697, 1.485, 6.937], [7.186, 1.063, 2.635], [2.88, 5.471, 4.42], [2.35, 6.295, 7.277], [10.407, 4.287, 8.541], [2.304, 3.282, 8.156]], "N": [[8.156, 3.553, 5.465], [1.556, 6.029, 5.559], [0.551, 2.519, 8.519], [5.826, 10.38, 2.838], [4.419, 7.981, 2.094], [3.847, 5.849, 0.192], [4.364, 1.434, 4.658], [2.441, 2.161, 6.665], [2.142, 8.053, 7.659], [10.122, 1.551, 5.508], [9.294, 6.036, 5.13], [4.174, 5.961, 7.908], [7.314, 1.103, 4.519], [4.783, 3.721, 6.25], [9.946, 9.33, 0.428], [6.723, 5.811, 6.366], [0.007, 7.514, 3.564]], "O": [[0.473, 0.042, 2.597], [5.47, 9.597, 0.315], [1.847, 2.758, 0.79], [6.721, 2.557, 1.889], [7.185, 9.294, 9.11], [1.112, 7.374, 0.031], [2.805, 3.656, 4.37], [1.473, 4.952, 8.174], [10.091, 8.264, 8.603], [8.97, 6.867, 10.472], [5.516, 9.62, 5.448], [5.512, 5.458, 2.401], [6.236, 1.189, 9.647], [3.766, 3.562, 9.162], [4.32, 6.12, 5.196], [7.938, 6.923, 2.801], [7.972, 1.346, 7.165], [4.572, 9.978, 8.55], [9.065, 4.99, 7.635], [6.106, 4.822, 9.572], [10.087, 4.123, 10.269], [0.686, 10.381, 7.515], [8.53, 0.071, 2.155], [2.873, 5.96, 2.726], [9.955, 1.374, 0.43], [10.528, 8.323, 6.098], [3.364, 10.498, 1.559], [9.808, 4.995, 2.607]], "Si": [[9.987, 0.062, 1.385], [8.257, 5.074, 6.136], [5.698, 0.342, 4.522], [5.886, 10.227, 9.421], [4.27, 6.3, 1.783], [8.412, 1.885, 5.692], [3.633, 2.698, 5.557], [0.66, 8.732, 7.525], [5.055, 5.38, 6.509], [4.477, 5.102, 9.412], [10.225, 7.9, 10.246], [0.196, 6.964, 5.175], [4.709, 9.614, 1.806], [9.342, 6.373, 3.369]], "Sr": [[1.736, 8.518, 2.165], [6.033, 7.535, 4.247], [7.596, 8.58, 1.11], [9.556, 9.949, 4.439], [6.437, 2.93, 7.967], [2.277, 1.563, 2.884], [4.614, 2.275, 0.504], [9.089, 0.219, 8.923], [6.083, 3.682, 4.009], [1.308, 5.191, 0.992], [7.502, 6.942, 8.495], [3.431, 10.095, 6.573], [3.417, 8.142, 9.742], [7.869, 4.74, 0.985], [0.062, 3.806, 4.626]]}}, "structure_relaxed_by_dft": {"cubic_cell_side_angstrom": 10.599, "positions_angstrom": {"Al": [[0.409, 2.513, 10.405], [0.667, 1.505, 6.855], [7.034, 0.968, 2.649], [2.962, 5.425, 4.363], [2.384, 6.303, 7.273], [10.41, 4.29, 8.582], [2.255, 3.29, 8.116]], "N": [[8.259, 3.552, 5.527], [1.68, 5.989, 5.551], [0.524, 2.511, 8.511], [5.779, 10.212, 3.11], [4.429, 8.047, 1.796], [3.934, 5.807, 0.129], [4.3, 1.32, 4.771], [2.419, 2.218, 6.631], [2.178, 8.078, 7.651], [10.213, 1.558, 5.313], [9.381, 6.074, 5.273], [4.204, 5.916, 7.855], [7.308, 1.151, 4.522], [4.869, 3.679, 6.186], [9.874, 9.273, 0.401], [6.759, 5.778, 6.345], [0.155, 7.18, 3.454]], "O": [[0.356, 10.564, 2.551], [5.655, 10.174, 0.599], [1.788, 2.687, 0.881], [6.517, 2.44, 1.87], [6.94, 9.13, 9.241], [1.063, 7.337, 10.541], [2.862, 3.625, 4.298], [1.465, 4.978, 8.198], [10.087, 8.274, 8.508], [8.911, 6.847, 10.4], [5.618, 9.732, 5.78], [5.819, 5.701, 2.234], [6.494, 1.203, 9.443], [3.708, 3.535, 9.147], [4.413, 6.061, 5.119], [8.074, 7.673, 3.366], [8.191, 1.274, 7.082], [4.404, 10.209, 8.949], [9.008, 4.956, 7.751], [6.121, 4.722, 9.461], [10.163, 4.119, 10.333], [0.694, 10.395, 7.458], [8.4, 0.035, 2.09], [3.092, 5.918, 2.671], [9.873, 1.352, 0.41], [0.105, 8.356, 5.937], [3.331, 10.537, 1.719], [8.957, 5.093, 2.764]], "Si": [[9.863, 0.02, 1.348], [8.316, 5.078, 6.2], [5.707, 0.346, 4.698], [5.888, 10.32, 9.555], [4.427, 6.334, 1.684], [8.524, 1.872, 5.614], [3.663, 2.697, 5.536], [0.693, 8.755, 7.445], [5.1, 5.334, 6.45], [4.505, 5.023, 9.344], [10.17, 7.867, 10.165], [0.329, 6.899, 5.13], [4.71, 9.697, 1.897], [9.177, 6.497, 3.542]], "Sr": [[1.646, 8.522, 2.044], [5.911, 7.758, 4.356], [7.493, 8.431, 1.161], [9.379, 9.825, 4.351], [6.613, 2.905, 7.793], [2.145, 1.493, 3.04], [4.498, 2.018, 0.392], [8.967, 0.126, 8.924], [6.29, 3.828, 3.925], [1.541, 5.162, 0.862], [7.379, 6.874, 8.496], [3.478, 10.286, 6.799], [3.422, 8.082, 9.725], [7.812, 4.448, 0.763], [10.566, 3.884, 4.455]]}}, "run_times": ["a learned potential's quench at 7 K/ps in LAMMPS, 4 melts to a run, 4 runs (399 to 402 atoms): 4,358 to 4,685 s each on 4 vCPUs (AMD EPYC).", "a learned potential's quench of 6 small cells in LAMMPS (81 atoms): 275 s on 4 vCPUs (AMD EPYC).", "r²SCAN relaxation, 6 runs (78 to 81 atoms): 32 to 130 s each on 16 vCPUs (AMD EPYC).", "r²SCAN single point, 6 runs (78 to 81 atoms): 7 to 10 s each on 16 vCPUs (AMD EPYC, Intel Xeon).", "HSE06 single point, 6 runs (78 to 81 atoms): 16 to 53 s each on 16 vCPUs (AMD EPYC, Intel Xeon)."]}